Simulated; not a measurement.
{"film": "amorphous In–Ga oxide (In:Ga = 1:2)", "defect": "one F in place of an O", "series": "F atoms in place of O in amorphous In–Ga oxide (In:Ga = 1:2), from site to site", "method": "Plane-wave PAW DFT in our DFT code, at the one k-point (¼, ¼, ¼) and at the film's own fixed lattice. r²SCAN found the structures, with the middle of a smooth cutoff at 330 eV in the searches and then at 540 eV. HSE06, DD-PBE0 and HISS are single points at those structures, at 510 eV. DD-PBE0 has 1/ε∞ = 0.284 of exact exchange, by the film's calculated ε∞, and HISS is a double range-separated hybrid. An even number of electrons was relaxed without spin, and then tested for a lower magnetic state in r²SCAN, but not in the hybrids. \"HSE06, relaxed\" is no single point, but has each structure converged again in HSE06. At each charge DFT relaxed starting structures about the site. Where a first round of those gave a form of the wanted sort, with an even number of electrons, a learned potential proposed more. The lowest form of that sort was taken, which needn't be the lowest in the cell. Where hops were searched, it then settled, step by step, into any lower minimum that it reaches with its charge kept, either over less than 0.2 eV or, if that minimum is no hop away, by a way no higher than its lowest hop. The film wasn't annealed about it. At +1 it's the ion F⁻ at the chosen O's site, or within 2.5 Å of it. At −1, r²SCAN searched for a form that traps two further electrons on metals, of which one lies within 4.2 Å of that site or of the ion. Where there is none, or the level (+1/−1) lies over the conduction edge, it's a shallow donor as far as this search shows, and any such trap is at most metastable. Its starts had the ion at or beside its site, so that form and level are for an ion that has had no time to diffuse away. Parting into a neutral vacancy and a distant ion is often lower, and is estimated apart, where both were calculated. That adds the vacancy's formation energy to that of the added ion that is its cell's lowest in r²SCAN, with no interaction or barrier. Charge 0 wasn't searched, since all three traps of one electron that we tested gave it to the band in a larger cell. A hop moves the defect by over 1.5 Å, or changes which anions are bonded to each other. It keeps its charge all the way, and in r²SCAN has a barrier back of at least 0.15 eV. Ways on which the charge leaves for a band weren't aimed at, and don't count. A move of under 2.5 Å counts only if the ion both loses a metal and gains one. Changing places with an O was hardly searched. A hop may only cross the void that it's in, and leaving that can take several times as much, so the lowest doesn't show how mobile it is. Its hops were aimed at places between the film's atoms. Most leave its own site vacant, though an O may move in. Those by way of a second vacancy, which may be far lower, weren't searched. A hop's barrier is r²SCAN's highest saddle over the start, with no zero-point energy or correction for images. Where it has several, those within 0.1 eV of that one were tested too, and some lower ones, as where its prefactor is large. Its rate adds the waiting time over any of them that lengthens the wait by a quarter or more in some method. An untested one may still be the slowest. A rate is along that one way, and counts no time in any minimum but the start. A hop's end may fall further. A single hop may be undone, so these aren't the activation energies of diffusion. Climbing-image nudged elastic bands (NEBs) ran towards the likeliest neighbouring minima. A saddle was sought at each hump, and any that converged was relaxed down both sides, until saddles, or NEBs with no hump, joined the two ends, or a few rounds had run. The lowest hops found are given, with each sort of end in turn. Rates are from harmonic transition-state theory with quantum modes and no thermal expansion, times Skodje and Truhlar's tunnelling factor for a parabolic barrier. A prefactor is one saddle's rate divided by exp(−barrier/kT), so it includes the zero-point energy, which the barrier leaves out. Every method's rate has r²SCAN's prefactor, in which any other mode within 15 cm⁻¹ of zero counts as 15. The modes are the whole cell's, at the lower cutoff. Structures and charges are r²SCAN's. A way that was still unjoined after a few rounds of NEBs was dropped, unless those put it under every joined hop, in which case more were run. In, Ga and Zn count as bonded to O, F or N within 2.65, 2.35 and 2.5 Å, and to Cl within 0.35 more. Two anions are bonded within 2.1 Å, or 2.3 with Cl. A metal's count of O leaves out an added O₂. Its bond to O is broken or made if it passes that length by 0.15 Å on both sides.", "film's_making": "The film is modelled by 8 cubic, periodic and stoichiometric cells of 180 atoms, with no surface and no hydrogen of their own. A learned potential cooled each from a melt, at 10 K/ps from 1,900 to 700 K, at no pressure. r²SCAN relaxed the cells to zero pressure, though a cube keeps a shear stress of about 1 GPa, and aged them: it put a vacancy (neutral, and +2) or a proton at each O, or a hydride beside each metal atom, relaxed, undid that and relaxed again, and kept any form that was over 0.04 eV lower with no O–O or metal–metal bond. A wider search can still find lower ones. A sputtered or ALD film isn't made so, and its structure may differ.", "known_errors": "At 14 sites of seven such defects in two compositions, r²SCAN's search was repeated with about twice the starts and paths. Two, of F and Cl in an O's place, found lower starts and hadn't ended. Of the others' 14 lowest barriers, eight stayed within 0.05 eV, and six fell, by 3 to 23%, so a lower hop is often missed. Converged again in cells four times as large, in r²SCAN at the lower cutoff, 13 barriers moved by 0.06 eV (root mean square; 4% of their mean), and one of them by about 20%. Another, which moves 26 atoms, didn't converge there. At the same structures, 94 r²SCAN barriers, none of them O₂'s, differed in VASP by 0.05 eV (root mean square; 4% of their mean), and the oxide ion's by 9%. Against the RPA at the same structures, 131 barriers of F, Cl, N₂ and the oxide ion differed by 8% in r²SCAN, 4% in HSE06, 5% in DD-PBE0 and 14% in HISS (root mean squares, over their mean of 1.3 eV). These defects' prefactors weren't tested, and nor was the harmonic approximation.", "lab_check": "We know of no measured barrier or rate that is surely this defect's, so these values are unchecked.", "cell": {"atoms": "In24 Ga48 O108", "side_Å": 12.97, "film's_density_g/cm³": 5.82}, "site": "cell 3, site 99 (Ga3), an O that was chosen at random, apart from its cell's others", "charges": [{"charge": "+1", "start": {"it_is": "a fluoride ion", "its_anions": [{"atom": "F", "its_metals_(and_how_many_O_each_has)": "Ga at 1.86 Å (3 O), Ga at 2.00 Å (4 O)", "Bader_charge_e": -0.79}]}, "search": "18 relaxations at neighbouring places, 15 NEBs and 17 saddles, some of which may be the same", "hops": [{"hop": "F shifts within its site", "its_move_Å": 1.57, "its_metals": {"kept": "Ga", "lost": "Ga", "gained": "Ga2"}, "from_its_site_at_the_start_and_the_end_Å": [0.5, 1.3], "an_O_ends_within_1_Å_of_where_it_was": false, "saddles_on_the_way": 3, "at_the_highest": "a rearrangement on the way", "film's_change": {"furthest_move": "O by 1.80 Å", "move_over_0.5_Å": "3 O, 1 F and 2 Ga", "bonds_broken": "3 Ga–O", "bonds_made": "2 In–O and 4 Ga–O"}, "saddle": {"its_unstable_mode_moves_most": "O", "its_anions": [{"atom": "F", "its_metals_(and_how_many_O_each_has)": "Ga at 1.88 Å (3 O), Ga at 1.94 Å (4 O)", "Bader_charge_e": -0.78}], "moving_O's_metals": "Ga at 1.86 Å (5 O), In at 2.12 Å (5 O)", "atoms_within_3.5_Å_of_the_moving_O_xyz": "O 0.00 0.00 0.00; Ga 1.19 0.73 -1.22; In -1.45 1.00 1.17; Ga -0.70 -1.24 -2.07; F -1.80 0.28 -1.96; Ga 0.88 -0.90 2.50; O -0.90 -0.28 2.65; O 0.86 -0.45 -2.65; O 2.80 0.34 -0.31; O 0.28 2.35 -1.66; O -0.44 -2.82 -1.22; O -1.84 2.68 0.02; Ga -1.68 2.20 -1.71; O -3.24 -0.16 0.63; O 1.67 0.83 2.85; O 0.66 -2.66 2.02; O 0.43 3.05 1.57", "imaginary_wavenumber_cm⁻¹": 135}, "end": {"it_is": "a fluoride ion", "its_anions": [{"atom": "F", "its_metals_(and_how_many_O_each_has)": "Ga at 1.92 Å (3 O), Ga at 1.99 Å (4 O), Ga at 2.34 Å (4 O)", "Bader_charge_e": -0.8}]}, "end_over_the_start_eV": {"r²SCAN": 0.3, "HSE06": 0.31, "DD-PBE0": 0.31, "HISS": 0.38, "HSE06, relaxed": 0.31}, "barrier_eV": {"r²SCAN": 0.78, "HSE06": 0.84, "DD-PBE0": 0.87, "HISS": 0.97, "HSE06, relaxed": 0.84}, "barrier's_range_across_methods": {"eV": 0.19, "percent_of_their_mean": 23}, "zero-point_change_eV": -0.03, "rates": {"100 °C": {"prefactor_THz": 20.0, "log10_of_the_rate_per_second": {"r²SCAN": 2.8, "HSE06": 1.9, "DD-PBE0": 1.6, "HISS": 0.1, "HSE06, relaxed": 2.0}, "range_in_decades": 2.6}, "250 °C": {"prefactor_THz": 18.0, "log10_of_the_rate_per_second": {"r²SCAN": 5.7, "HSE06": 5.1, "DD-PBE0": 4.9, "HISS": 3.9, "HSE06, relaxed": 5.2}, "range_in_decades": 1.9}, "400 °C": {"prefactor_THz": 17.0, "log10_of_the_rate_per_second": {"r²SCAN": 7.4, "HSE06": 6.9, "DD-PBE0": 6.7, "HISS": 5.9, "HSE06, relaxed": 7.0}, "range_in_decades": 1.5}}}], "barriers_of_the_other_hops_that_were_found,_in_r²SCAN_at_the_lower_cutoff_eV": [1.9, 2.98, 3.55], "notes": ["r²SCAN's search also met a minimum 0.31 eV under the start, with the defect 1.8 Å away and 11 of the atoms moved by over 0.5 Å."]}], "note_on_the_runs": "A run of rough relaxations has up to four, with the time of all and the steps of the longest.", "run_times": ["rough r²SCAN relaxations of a search, in our DFT code, 5 runs (180 atoms): 248 to 1,115 s each on 4 vCPUs (AMD EPYC, Intel Xeon).", "rough r²SCAN bands, with their saddles and descents, in our DFT code, 15 runs (180 atoms): 573 to 4,717 s each on 4 vCPUs (AMD EPYC, AMD EPYC 9755, Intel Xeon).", "r²SCAN saddle search and single point, in our DFT code (180 atoms): 312 s on 8 vCPUs (AMD EPYC 9755).", "single points in HSE06, DD-PBE0, HISS, with the search for lower states, in our DFT code, 2 runs (180 atoms): 39 to 43 s each on one H100.", "HSE06 saddle search and single point, in our DFT code (180 atoms): 39 s on one H100.", "r²SCAN relaxation and single point, in our DFT code (180 atoms): 315 s on 8 vCPUs (AMD EPYC 9755).", "HSE06 relaxation and single point, in our DFT code (180 atoms): 29 s on one H100.", "the whole cell's rough r²SCAN force constants, by finite differences, in our DFT code, 2 runs (180 atoms): 222 to 263 s each on one H100."]}